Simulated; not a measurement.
{"title": "Diffusion of S through NbSi₂, as an interstitial", "series": ["Light impurities in NbSi₂, between the sites", "S in silicides, between the sites"], "method": "Plane-wave PAW DFT in VASP 6.6.1, in a neutral periodic cell of the ideal crystal, of fixed size, with no spin–orbit coupling. The supercells have no spin, though PBEsol tested the guest's main structures for a moment. The learned potentials PET-OMat-S 1.0 and PET-MAD-S 1.6 proposed structures and shaped the optimiser's steps, and give none of the values. r²SCAN relaxed them with quicker settings: a coarse 2×2×2 k-mesh, a smearing of 0.2 eV, a cutoff of 400 eV, and softer PAW datasets, some with fewer semicore shells. Those also gave the guest's force constants, by central differences with the host held still. Its final energies are single points at 500 eV, with the recommended or harder datasets, on a 5×4×4 mesh in the coarse mesh's density (Harris's energy), extrapolated from a smearing of 0.1 eV to none. For those each structure was given any symmetry that it had within 0.1 Å, and stretched to those datasets' lattice, which was relaxed at 800 eV. r²SCAN+rVV10, PBEsol and RPBE gave single points at those structures on the coarse mesh, stretched to each one's own lattice (for r²SCAN+rVV10 only to first order, by the pressure), and take r²SCAN's correction for the mesh and its force constants. Each relaxed its own gases and elements.", "search": "Between them the potentials found 39 forms and tried 192 paths. r²SCAN's runs on those that could matter numbered 75 for single points, 11 for relaxations and 12 for searches for saddles. Each new saddle that converged was followed down to its ends. Twenty random cases were searched again, harder and from another seed but with the same potentials. They gave no path that was over 0.02 eV (1%) lower. The guest may push out a host atom that stays near, but the crystal has no other defect. In a real film, grain boundaries are often much faster than the lattice.", "definitions": "A migration barrier is the highest saddle of the lowest path found on which the guest can travel without end in those directions, over its lowest form. Directions are on the conventional cell's three axes. The diffusivity is a lone interstitial's, from harmonic transition-state theory for each hop found, summed over the crystal's network of them. It counts only the guest's own vibrations, and leaves out the host's, tunnelling, recrossing, expansion, melting and changes of phase. The theory fails where a barrier is under a few kT, and an error of 0.1 eV is 0.75 decades at 400 °C. The activation energy and D₀ are those of the tangent to ln D against 1/kT. The permeability is the interstitials' steady flux times a film's thickness, with 1 bar of each named gas on one side and no guest on the other. It assumes a dilute solution, surfaces in equilibrium with the gases, and that no compound of the guest forms, so under a reactive gas it's only a coefficient, to be scaled down to the guest's real activity. A relaxation volume is the defect's swelling of the crystal at a fixed shape: the rise in the cell's pressure times its volume, over the bulk modulus for an even scaling of the perfect crystal. A free crystal's can differ much where the crystal is anisotropic or its atoms shift under pressure, and a small one even in sign. The strain energy is roughly what the even swelling would release, and hasn't been taken off.", "known_errors": "We found no sound measurement for this sort of guest and host, so these values are unchecked. In tests, a still finer mesh moved barriers by up to 0.04 eV (3%) in eight cases, harder datasets at 600 eV by up to 0.01 eV (1%) in six, and a self-consistent density by as much in five. The fine mesh's own correction can be 0.2 eV (about 10%), so the path that the coarse one chose may not be quite the lowest. The cell's size wasn't tested. Relaxation volumes come from the coarse mesh, and were up to 12% off for five interstitials, and probably about 20% for copper's vacancy, though one doubtful test gave 50%. A hop that seemed to lie well under the highest had only one single point, which can miss its top.", "doubts": ["Some of these results are doubtful; see the notes after them."], "host": {"name": "NbSi₂", "structure": "CrSi₂ type", "space_group": "P6_222 (180)", "r²SCAN lattice constants, Å": [4.794, 4.794, 6.579], "r²SCAN bulk modulus, under a uniform stretch with no relaxation, GPa": 185, "supercell": "162 sites, about 13 Å or more from their images", "formation energy, eV per atom": {"r²SCAN": -0.53, "r²SCAN+rVV10": -0.56, "PBEsol": -0.66, "RPBE": -0.53}, "r²SCAN mean Bader charges, e": {"Nb": 0.88, "Si": -0.44}}, "traps": "In r²SCAN, the Nb vacancy binds this guest by 2.97 eV. In r²SCAN, the Si vacancy binds this guest by 5.67 eV. With vacancies in equilibrium, r²SCAN has at most about 10^-24 of the guests as interstitials at 400 °C. So a measured diffusivity would be that much lower, unless the guest moves faster with vacancies, which wasn't calculated. Such traps lower the effective diffusivity, but not the steady permeation by interstitials.", "values": {"migration barrier along [0 0 1], eV": {"static": {"r²SCAN": 0.92, "r²SCAN+rVV10": 0.9, "PBEsol": 0.71, "RPBE": 0.74}, "with zero-point energies": {"r²SCAN": 0.91, "r²SCAN+rVV10": 0.9, "PBEsol": 0.7, "RPBE": 0.73}}, "migration barrier in all three dimensions, eV": {"static": {"r²SCAN": 1.31, "r²SCAN+rVV10": 1.36, "PBEsol": 1.25, "RPBE": 1.13}, "with zero-point energies": {"r²SCAN": 1.32, "r²SCAN+rVV10": 1.37, "PBEsol": 1.26, "RPBE": 1.13}}, "agreement": "r²SCAN, r²SCAN+rVV10, PBEsol and RPBE put the lowest static barrier from 0.71 to 0.92 eV, a spread of 23% of r²SCAN's value.", "diffusivity in the fastest direction": {"direction, in r²SCAN at 400 °C": "along [0 0 1]", "log₁₀ D, with D in m²/s": {"100 °C": {"r²SCAN": -19.6, "r²SCAN+rVV10": -19.4, "PBEsol": -16.5, "RPBE": -17.0}, "400 °C": {"r²SCAN": -14.0, "r²SCAN+rVV10": -13.8, "PBEsol": -12.2, "RPBE": -12.5}, "800 °C": {"r²SCAN": -11.5, "r²SCAN+rVV10": -11.4, "PBEsol": -10.4, "RPBE": -10.6}}, "activation energy at 400 °C, eV": {"r²SCAN": 0.92, "r²SCAN+rVV10": 0.9, "PBEsol": 0.69, "RPBE": 0.73}, "log₁₀ D₀ at 400 °C, with D₀ in m²/s": {"r²SCAN": -7.1, "r²SCAN+rVV10": -7.1, "PBEsol": -7.1, "RPBE": -7.1}}, "diffusivity in the slowest direction": {"direction, in r²SCAN at 400 °C": "within the (0 0 1) plane", "log₁₀ D, with D in m²/s": {"100 °C": {"r²SCAN": -24.6, "r²SCAN+rVV10": -25.2, "PBEsol": -23.8, "RPBE": -22.1}, "400 °C": {"r²SCAN": -16.7, "r²SCAN+rVV10": -17.0, "PBEsol": -16.2, "RPBE": -15.3}, "800 °C": {"r²SCAN": -13.1, "r²SCAN+rVV10": -13.2, "PBEsol": -12.7, "RPBE": -12.2}}, "activation energy at 400 °C, eV": {"r²SCAN": 1.31, "r²SCAN+rVV10": 1.36, "PBEsol": 1.25, "RPBE": 1.13}, "log₁₀ D₀ at 400 °C, with D₀ in m²/s": {"r²SCAN": -6.9, "r²SCAN+rVV10": -6.8, "PBEsol": -6.8, "RPBE": -6.9}}, "log₁₀ of the permeability in the fastest direction, in atoms m⁻¹ s⁻¹": {"under S₂": {"100 °C": {"r²SCAN": -39.0, "r²SCAN+rVV10": -36.8, "PBEsol": -32.5, "RPBE": -40.6}, "400 °C": {"r²SCAN": -13.9, "r²SCAN+rVV10": -12.7, "PBEsol": -10.3, "RPBE": -14.8}, "800 °C": {"r²SCAN": -2.3, "r²SCAN+rVV10": -1.5, "PBEsol": 0.0, "RPBE": -2.8}}, "under H₂S and H₂": {"100 °C": {"r²SCAN": -46.9, "r²SCAN+rVV10": -44.6, "PBEsol": -42.5, "RPBE": -47.9}, "400 °C": {"r²SCAN": -17.3, "r²SCAN+rVV10": -16.0, "PBEsol": -14.8, "RPBE": -17.8}, "800 °C": {"r²SCAN": -3.5, "r²SCAN+rVV10": -2.7, "PBEsol": -1.9, "RPBE": -3.8}}}}, "the lowest form, in r²SCAN": {"form": "The guest is on a site of Si, 0.01 Å from its centre. An atom of Si (3.8 Å from the guest) lies off the sites, or shares one.", "guest's nearest atoms' distances, Å": {"Nb": [2.58, 2.59, 2.69, 2.72, 2.88], "Si": [2.7, 2.7, 2.74, 2.94, 3.06, 3.17, 3.18]}, "guest's Bader charge, e": -1.02, "guest's Bader volume, Å³": 17.0, "quanta of the guest's vibrations, meV": [28, 30, 37], "relaxation volume, Å³": 17.7, "strain energy of the fixed cell, eV": 0.08, "atoms around the guest (x y z from it, Å)": "Nb -1.23 0.61 2.19; Nb -0.03 -1.44 -2.15; Nb 2.29 -1.41 0.00; Si 1.21 -0.70 2.31; Si -0.01 1.39 -2.31; Nb -0.02 2.72 0.01; Si 2.38 1.36 0.00; Nb -2.47 -1.47 0.02; Si -0.15 -2.93 0.01; Si -2.39 1.88 0.34; Si 1.15 1.96 2.21; Si 2.29 -0.01 -2.21; Si -1.28 -2.25 2.21; Si -2.36 -0.50 -2.52"}, "the highest saddle for travel along [0 0 1], in r²SCAN": {"on a hop in which": "an atom of Si moves 1.71 Å and an atom of Si moves 1.59 Å", "form": "The guest is on a site of Si, 0.3 Å from its centre. Site with no atom of its own within 0.7 Å: Si (2.8 Å from the guest). An atom of Si (2.3 Å from the guest) lies off the sites, or shares one. An atom of Si (3.2 Å from the guest) lies off the sites, or shares one.", "guest's nearest atoms' distances, Å": {"Si": [2.3, 2.5, 2.64, 2.89], "Nb": [2.54, 2.54, 2.68, 2.77]}, "guest's Bader charge, e": -1.17, "guest's Bader volume, Å³": 16.1, "quanta of the guest's vibrations, meV": [24, 36, 37], "relaxation volume, Å³": 16.6, "strain energy of the fixed cell, eV": 0.07, "atoms around the guest (x y z from it, Å)": "Si -1.36 0.86 -1.65; Si 1.06 -0.67 2.16; Nb -1.44 0.70 1.97; Nb 2.14 -1.36 -0.16; Si 2.20 1.46 -0.19; Nb -0.21 -1.36 -2.30; Nb -0.27 2.75 -0.21; Si -0.37 -2.86 -0.18; Nb -2.69 -1.32 -0.24; Si 0.95 2.07 2.02; Si 0.43 1.15 -2.98; Si -2.92 1.45 -0.02; Si -1.49 -2.13 2.00; Si 2.34 0.00 -2.31"}, "the highest saddle for travel in all three dimensions, in r²SCAN": {"on a hop in which": "the guest moves 3.29 Å, an atom of Si moves 1.61 Å and an atom of Si moves 1.61 Å", "form": "The guest lies 1.47 Å from the nearest site, which is one of Si. Sites with no atom of their own within 0.7 Å: Si (1.5 Å from the guest), Si (1.5 Å from the guest). An atom of Si (2.1 Å from the guest) lies off the sites, or shares one. An atom of Si (2.1 Å from the guest) lies off the sites, or shares one.", "guest's nearest atoms' distances, Å": {"Si": [2.11, 2.11], "Nb": [2.23, 2.47, 2.47]}, "guest's Bader charge, e": -1.56, "guest's Bader volume, Å³": 16.5, "quanta of the guest's vibrations across the path, meV": [48, 63], "relaxation volume, Å³": 25.9, "strain energy of the fixed cell, eV": 0.16, "atoms around the guest (x y z from it, Å)": "Si -0.54 -1.83 0.90; Si 0.53 1.83 0.90; Nb 0.00 0.00 -2.23; Nb -2.44 -0.05 0.39; Nb 2.44 0.05 0.39; Si -1.37 -0.63 2.74; Si 1.37 0.63 2.74; Si 0.09 2.74 -1.85; Si -0.09 -2.74 -1.85; Si -2.33 -1.44 -1.89; Si 2.33 1.44 -1.89; Si 2.48 -1.42 -1.86; Si -2.48 1.42 -1.86"}, "path": {"about": "These hops can be repeated without end, with any steps between forms that differ by under 0.35 Å, which are taken to have no barrier and aren't listed. Energies here are r²SCAN's with the quicker settings, which can be 0.1 eV or more off, over form A, which is the lowest. A form with no energy wasn't fully relaxed in DFT, and its shape may be a learned potential's. A is in none of these hops, so the barrier includes their forms' height over it, and reaching them from A may cost more.", "forms": {"A": {"energy, eV": 0.0, "form": "The guest is on a site of Si, 0.01 Å from its centre. An atom of Si (3.8 Å from the guest) lies off the sites, or shares one.", "guest's nearest atoms' distances, Å": {"Nb": [2.58, 2.59, 2.69, 2.72, 2.88], "Si": [2.7, 2.7, 2.74, 2.94, 3.06, 3.17, 3.18]}}, "B": {"energy, eV": 0.21, "form": "The guest is on a site of Si, 0.06 Å from its centre. An atom of Si (3.5 Å from the guest) lies off the sites, or shares one.", "guest's nearest atoms' distances, Å": {"Si": [2.5, 2.66, 2.72, 2.94, 3.01, 3.18], "Nb": [2.55, 2.56, 2.66, 2.73, 2.9]}}, "C": {"energy, eV": 0.25, "form": "The guest is on a site of Si, 0.02 Å from its centre. Site with no atom of its own within 0.7 Å: Si (2.6 Å from the guest). An atom of Si (3.3 Å from the guest) lies off the sites, or shares one. An atom of Si (3.3 Å from the guest) lies off the sites, or shares one.", "guest's nearest atoms' distances, Å": {"Nb": [2.59, 2.59, 2.68, 2.68, 2.82], "Si": [2.67, 2.67, 2.94, 2.94, 3.23, 3.23, 3.33, 3.33]}}, "D": {"energy, eV": 0.53, "form": "The guest lies 0.84 Å from the nearest site, which is one of Si. Site with no atom of its own within 0.7 Å: Si (0.8 Å from the guest). An atom of Si (2.1 Å from the guest) lies off the sites, or shares one.", "guest's nearest atoms' distances, Å": {"Si": [2.08, 2.33, 2.36, 2.64], "Nb": [2.48, 2.48, 2.64]}}, "E": {"energy, eV": 0.5, "form": "The guest lies 1.71 Å from the nearest site, which is one of Si.", "guest's nearest atoms' distances, Å": {"Si": [2.31, 2.31, 2.31, 2.31], "Nb": [2.67, 2.67, 2.67, 2.67]}}}, "hops": [{"from": "B", "to": "C", "in which": "an atom of Si moves 1.53 Å, an atom of Si moves 1.49 Å and an atom of Si moves 1.1 Å", "top, eV": 0.64}, {"from": "C", "to": "B", "in which": "an atom of Si moves 1.53 Å, an atom of Si moves 1.49 Å and an atom of Si moves 1.1 Å", "top, eV": 0.64}, {"from": "B", "to": "D", "in which": "an atom of Si moves 1.71 Å and an atom of Si moves 1.59 Å", "top, eV": 0.88}, {"from": "D", "to": "E", "in which": "the guest moves 0.9 Å", "top, eV": 0.74}, {"from": "E", "to": "D", "in which": "the guest moves 0.9 Å", "top, eV": 0.74}, {"from": "D", "to": "B", "in which": "an atom of Si moves 1.71 Å and an atom of Si moves 1.59 Å", "top, eV": 0.88}]}, "notes_on_the_results": {"doubts": ["In the lowest interstitial at least one of the host's atoms has left its own site, which may take a high barrier. The values assume that such an atom stays near, though it may go off altogether and leave the guest with a vacancy. By the quicker settings, the guest in the undisturbed crystal lies about 0.5 eV higher, and would have a higher solution energy, a stronger binding to vacancies and perhaps a lower barrier, by up to that much.", "At a limiting saddle it's mostly the host's atoms that move, so its prefactor assumes a quantum of 20 meV for them."]}, "run_times": ["a perfect crystal, relaxed in r²SCAN in VASP, 4 runs (1 to 9 atoms): 56 to 686 s each on 32 vCPUs (AMD EPYC, Intel Xeon).", "a perfect crystal, relaxed in PBEsol in VASP, 3 runs (1 to 9 atoms): 35 to 513 s each on 32 vCPUs (AMD EPYC).", "a perfect crystal, relaxed in RPBE in VASP, 3 runs (1 to 9 atoms): 33 to 371 s each on 32 vCPUs (AMD EPYC, Intel Xeon).", "a perfect crystal, relaxed in r²SCAN+rVV10 in VASP, 3 runs (1 to 9 atoms): 77 to 641 s each on 32 vCPUs (AMD EPYC).", "a reference gas, relaxed in r²SCAN in VASP, with its vibrations, 3 runs (2 to 3 atoms): 197 to 384 s each on 16 vCPUs (AMD EPYC).", "a reference gas, relaxed in PBEsol in VASP, with its vibrations, 3 runs (2 to 3 atoms): 159 to 232 s each on 16 vCPUs (AMD EPYC).", "a reference gas, relaxed in RPBE in VASP, with its vibrations, 3 runs (2 to 3 atoms): 90 to 222 s each on 16 vCPUs (AMD EPYC, Intel Xeon).", "a reference gas, relaxed in r²SCAN+rVV10 in VASP, with its vibrations, 3 runs (2 to 3 atoms): 550 to 1,131 s each on 16 vCPUs (AMD EPYC, Intel Xeon).", "single points in r²SCAN and r²SCAN+rVV10 in VASP, with Bader charges by critic2, and r²SCAN's levels on the fine mesh, 8 runs (162 to 163 atoms): 4,396 to 10,444 s each on 32 vCPUs (AMD EPYC, Intel Xeon).", "a PBEsol single point in VASP, on the coarse mesh, 8 runs (162 to 163 atoms): 1,032 to 1,698 s each on 16 vCPUs (AMD EPYC, Intel Xeon).", "a RPBE single point in VASP, on the coarse mesh, 8 runs (162 to 163 atoms): 1,164 to 3,127 s each on 16 vCPUs (AMD EPYC, Intel Xeon).", "a search for forms and paths with the learned potential PET-OMat-S 1.0, which only proposes structures (163 atoms): 1,639 s on 8 vCPUs (AMD EPYC).", "a search for forms and paths with the learned potential PET-MAD-S 1.6, which only proposes structures (163 atoms): 2,666 s on 8 vCPUs (AMD EPYC).", "the choice of the next runs, with any further paths from the learned potential PET-OMat-S 1.0, 15 runs: 2 to 7 s each on 4 vCPUs (AMD EPYC, Intel Xeon).", "a r²SCAN single point in VASP, to screen a proposed structure, 75 runs (163 atoms): 889 to 7,454 s each on 16 vCPUs (AMD EPYC, Intel Xeon).", "a r²SCAN relaxation in VASP, with the guest's force constants, 11 runs (163 atoms): 3,917 to 10,159 s each on 32 vCPUs (AMD EPYC, Intel Xeon).", "a r²SCAN search for a saddle in VASP, with the guest's force constants and a descent to its ends, 11 runs (163 atoms): 6,766 to 19,650 s each on 32 vCPUs (AMD EPYC, Intel Xeon).", "a r²SCAN search for a saddle in VASP, from an elastic band, with the guest's force constants and a descent to its ends (163 atoms): 10,566 s on 32 vCPUs (Intel Xeon).", "PBEsol single points in VASP, with and without spin, 2 runs (163 atoms): 3,692 to 4,221 s each on 16 vCPUs (Intel Xeon)."]}